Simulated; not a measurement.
{"formula": "TlHSO4", "space_group": "P2_1/c", "property": "Bader charges", "method": {"name": "r²SCAN+rVV10, with Bader's analysis of the density", "program": "our DFT code", "known_error": "In our tests on over 100 crystals, our DFT code's and VASP's mean charges of an element differed by 0.01 e in the median, and by about 0.3 e at most, in perchlorates, where our DFT code's match a calculation with all the electrons."}, "notes": ["Sites are numbered by element in the order of the structure's list, and are given only where an element's atoms differ by 0.05 e or more.", "A Bader charge is not an oxidation state: in a salt it's usually smaller, and in an alloy it also counts how the atoms share the space.", "Our own script averages the atoms' charges, and gives any maximum of the density on a bond between two like atoms of a non-metal or metalloid to those atoms.", "The values leave out spin–orbit coupling.", "The remaining notes are on the crystal's structure and ground state.", "The gap in r²SCAN+rVV10 is typically 20 to 30% too narrow, by our tests.", "With spin–orbit coupling a gap in r²SCAN+rVV10 is usually too narrow, so it needn't be nearer the real one than the gap without."], "values": {"mean_charges_e": {"Tl": 0.89, "H": 0.66, "S": 4.03, "O": -1.39}, "charges_of_unlike_sites_e": {"O1": -1.41, "O2": -1.41, "O3": -1.34, "O4": -1.41}, "mean_basin_volumes_Å3": {"Tl": 28.7, "H": 1.3, "S": 3.6, "O": 15.9}}, "structure": {"cell": {"a": 7.633, "b": 5.573, "c": 10.405, "beta": 118.57}, "sites": [["Tl", "4e", 0.2119, 0.2294, 0.3519], ["H", "4e", 0.465, 0.5027, 0.7144], ["S", "4e", 0.2367, 0.7344, 0.1013], ["O", "4e", 0.0681, 0.7365, 0.9561], ["O", "4e", 0.1892, 0.7477, 0.2216], ["O", "4e", 0.3568, 0.5303, 0.6096], ["O", "4e", 0.3751, 0.5327, 0.1239]], "relaxed_in": "r²SCAN+rVV10", "starting_structure": "a guess, made by putting other elements into another crystal's structure, and relaxing or resizing it with learned potentials"}, "ground_state": {"method": "r²SCAN+rVV10", "program": "our DFT code", "energy_above_hull_meV_per_atom": 0, "magnetic_order": "none"}, "run_times": {"this_property": ["Our DFT code, r²SCAN+rVV10 single point with Bader charges (28 atoms, 100 k-points): 21 s on 16 vCPUs (Intel Xeon)."]}}